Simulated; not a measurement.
{"series": "Adsorption of the dimethylaminosilanes on bare bixbyite Y₂O₃(111)", "what_changes": "the number of amino groups", "about": "These values are gathered from the members' own records, and the series may have further members that aren't given here. A pair of members is compared in the methods that have both. The methods disagree on it if two put it in opposite orders, each by more than any stated margin, and it's otherwise too close to tell if one is within that margin. Signs are counted likewise. A percentage is null where the mean size is within the margin. Agreement between methods doesn't show that they're right.", "quantities": [{"quantity": "adsorption energy, in eV", "methods_and_checks": ["Plane-wave PAW DFT, with one adsorbate in a periodic slab's cell. A learned potential proposed the poses, r²SCAN+rVV10 relaxed the best, and the other functionals took its lowest structure, which they relaxed again on metals and left as it was elsewhere, so another form may be lower in them. Each value is for the lowest structure found in which the adsorbate stays whole, counted from the clean slab and the free adsorbate, and is negative for binding. A member that reacted in every start, or in effect in its lowest structure, is missing. Reactions weren't searched for and no barrier was calculated, so a member with no remark on a lower product may be only metastable too. Members can also differ in their cell, as each one's coverage shows, and unlike surfaces in their slab's thickness and in how fully they're ended."], "members": [{"member": "SiH4", "note": "0.5 per nm²; Si bonded to the surface's O at 1.80 Å; its class is unchecked against measurements", "r²SCAN+rVV10": -0.82, "rev-vdW-DF2": -0.61, "RPBE-D3": -0.49, "HSE06-D3": -0.98, "ωB97M-V": -0.81}, {"member": "SiH3(NMe2)", "note": "0.5 per nm²; Si bonded to the surface's O at 1.72 Å; its class is unchecked against measurements", "r²SCAN+rVV10": -1.8, "rev-vdW-DF2": -1.46, "RPBE-D3": -1.31, "HSE06-D3": -2.0, "ωB97M-V": -1.84}, {"member": "SiH(NMe2)3", "note": "0.5 per nm²; N bonded to the surface's Y at 2.77 Å; the search also met a lower product of a reaction, at -2.56 eV in r²SCAN+rVV10; its class is unchecked against measurements", "r²SCAN+rVV10": -1.67, "rev-vdW-DF2": -1.41, "RPBE-D3": -1.47, "HSE06-D3": -1.88, "ωB97M-V": -1.81}], "agreement": {"margin": 0.05, "all methods": {"on_each_member's_sign": {"agree": 3, "disagree": 0}, "on_each_pair's_order": {"agree": 2, "disagree": 1}}, "rev-vdW-DF2 against r²SCAN+rVV10": {"on_each_member's_sign": {"agree": 3, "disagree": 0}, "on_each_pair's_order": {"agree": 2, "disagree": 0, "too_close_to_tell": 1}, "mean_difference": 0.27, "mean_absolute_difference_as_percent_of_the_mean_size": 18.9, "mean_absolute_difference_in_changes_between_members_as_percent_of_their_mean_size": 13.3}, "RPBE-D3 against r²SCAN+rVV10": {"on_each_member's_sign": {"agree": 3, "disagree": 0}, "on_each_pair's_order": {"agree": 2, "disagree": 1}, "mean_difference": 0.34, "mean_absolute_difference_as_percent_of_the_mean_size": 23.8, "mean_absolute_difference_in_changes_between_members_as_percent_of_their_mean_size": 29.6}, "HSE06-D3 against r²SCAN+rVV10": {"on_each_member's_sign": {"agree": 3, "disagree": 0}, "on_each_pair's_order": {"agree": 3, "disagree": 0}, "mean_difference": -0.19, "mean_absolute_difference_as_percent_of_the_mean_size": 13.3, "mean_absolute_difference_in_changes_between_members_as_percent_of_their_mean_size": 5.1}, "ωB97M-V against r²SCAN+rVV10": {"on_each_member's_sign": {"agree": 3, "disagree": 0}, "on_each_pair's_order": {"agree": 2, "disagree": 0, "too_close_to_tell": 1}, "mean_difference": -0.0567, "mean_absolute_difference_as_percent_of_the_mean_size": 4.4, "mean_absolute_difference_in_changes_between_members_as_percent_of_their_mean_size": 15.3}}}]}